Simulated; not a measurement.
{"material": "P-4m2 CdZnTe₂(100) [zincblende (110)] on F-43m BN(110)", "family": "junctions of semiconductors and insulators", "design": {"substrate": "BN F-43m", "film": "CdZnTe2", "fit": 1}, "method": "One abrupt interface between two stoichiometric slabs in vacuum, at 0 K, with the film strained to the substrate. Indices are on the axes of each space group's standard setting. Each crystal was relaxed beforehand in r²SCAN+rVV10 in VASP. The learned potential PET-MAD ranked its faces and endings, and with D3 chose the arrangement, and but for magnetic metals and some other magnets set the film's thinning and inner displacements and each slab's far face, which DFT holds as they are. r²SCAN+rVV10 in our DFT code (PAW, 480 eV, dipole correction) relaxed up to 6 Å on each side of the interface, and the same atoms of each slab alone, for up to three pairs of endings. The values are those of the pair with the highest work of separation less the cost of its two cuts, which is the potential's less what the bare slabs gain in DFT. Band edges are those of the unstrained bulk crystals in HSE06, plus any spin–orbit shift from r²SCAN in VASP, lined up by the atoms' potentials in each slab's middle, and followed to the interface along any field there.", "check_against_measurements": {"summary": "The valence offsets were compared with published measurements on 103 pairs, whatever face was measured, and the conduction offsets on 40, many of them derived from measured gaps. They were 0.91 and 0.93 eV off (root mean square). Half of the valence offsets were within 0.38 eV, but 19 missed by over 1 eV, and the worst by 3.9 eV. Sorted afterwards, those with a face that is said to be made neutral by a partly filled plane, or with a warning of a field, did no better than predicting no change, and those with a gap of over 6 eV were about 1.2 eV off. The work and the dipole are unchecked. About a fifth of the library was added after this comparison: most of its magnets, ordered alloys and semimetals, every crystal of over 24 atoms, and those with Pr, Nd or a noble gas.", "properties": {"valence offset": {"bar": "missed, with a mean error in a change of 0.92 eV, against a bar of 0.35 and 1.76 for predicting no change", "least_change_taken_as_resolved": "0.95 eV"}, "conduction offset": {"bar": "missed, with a mean error in a change of 0.70 eV, against a bar of 0.35 and 1.42 for predicting no change", "least_change_taken_as_resolved": "0.95 eV"}}}, "known_limit": "Our DFT code often warns that a k-mesh, which is shifted off Γ, lacks the crystal's symmetry. For 107 bulk crystals with that warning, the HSE06 gaps were within 0.1 eV of VASP's. Its effect on the slabs is untested.", "warnings": ["Under this face, CdZnTe₂'s ordered cell has planes with unlike shares of Cd and Zn, where a random alloy's are alike. So its bare levels and the values belong to this ordering and ending, and needn't be the alloy's.", "CdZnTe₂ is a small ordered cell, which stands for a crystal whose mixed atoms are usually disordered. Its gap and band edges may differ from a random one's by a few tenths of an eV.", "Nothing tests how far the two crystals would react in time, or whether this interface could be grown. Other faces, endings or oxygen contents can give very different values."], "substrate": {"formula": "BN", "space_group": "F-43m", "lattice_lengths_A": [3.611, 3.611, 3.611], "face": "(110)", "cells_in_the_ending": 1, "outer_planes_before_relaxing": "BN, BN at 1.3 Å, BN at 2.6 Å", "on_the_relaxed_bare_face": "each element's outermost atom lies at a depth of 0.0 Å for N and 0.2 Å for B", "hse06_gap_eV": 5.79, "r2scan_rvv10_gap_without_spin_orbit_coupling_eV": 4.96, "spin_orbit_coupling_included": false, "bare_ionisation_energy_eV": 7.96, "bare_electron_affinity_eV": 2.17}, "film": {"formula": "CdZnTe2", "space_group": "P-4m2", "lattice_lengths_A": [4.431, 4.431, 6.381], "face": "(100)", "cells_in_the_ending": 1, "outer_planes_before_relaxing": "CdTe, ZnTe at 2.2 Å", "on_the_relaxed_bare_face": "each element's outermost atom lies at a depth of 0.0 Å for Te, 0.7 Å for Cd and 2.3 Å for Zn", "note": "The lattice lengths are the unstrained crystal's, and the bare levels the strained film's.", "hse06_gap_eV": 1.53, "r2scan_rvv10_gap_without_spin_orbit_coupling_eV": 1.36, "spin_orbit_coupling_included": true, "bare_ionisation_energy_eV": 5.29, "bare_electron_affinity_eV": 3.76}, "fit": "1 cell of CdZnTe₂(100) on 3 of BN(110), with [010] along [1-1-2], in 27.7 Å² and 86 atoms; the film is strained by −0.2% and −2.0% in the plane and +1.2% along its normal", "values": {"valence_offset_eV": 2.47, "conduction_offset_eV": -1.8, "work_of_separation_J_per_m2": 0.28, "shortest_distance_across_A": 3.17, "interface_dipole_eV": -0.2, "alignment": "straddling (type I), with the lower conduction edge in CdZnTe₂ and the higher valence edge in CdZnTe₂"}, "standard_errors": {}, "definitions": {"valence_offset_eV": "The film's valence edge less the substrate's.", "conduction_offset_eV": "The film's conduction edge less the substrate's.", "work_of_separation_J_per_m2": "The energy to part the interface into two relaxed slabs, with the film still strained.", "shortest_distance_across_A": "The shortest distance between an atom of the substrate and one of the film.", "interface_dipole_eV": "How far joining raises the film's levels against the substrate's, from where a common vacuum level puts them."}, "search": ["the learned potential PET-MAD, with D3's dispersion, relaxed 32 placings of 2 pairs of endings, and has a work of separation of 0.29 J/m² for this one", "BN ends, before relaxing and in one cell of its face, in BN, BN at 1.3 Å, BN at 2.6 Å", "CdZnTe₂ ends, before relaxing and in one cell of its face, in CdTe, ZnTe at 2.2 Å", "CdZnTe₂'s indices are on its ordered cell's axes, and its (100) is the (110) face of its parent zincblende"], "other_endings": ["in the same DFT with CdZnTe₂ ending in ZnTe, CdTe at 2.2 Å, which ranks 0.02 J/m² behind: valence offset +2.27 eV, conduction offset −2.00 eV, dipole −0.29 eV and work of separation 0.26 J/m², with a bare ionisation energy of 5.41 eV for CdZnTe₂ and Te–B nearest across (its joined cell's furthest atom, of Zn, moved 0.69 Å)"], "bonding": "shortest distance across 3.17 Å (Te–B, the film's atom first); contacts within 1.17 times their covalent radii and 0.7 Å of both atoms' shortest: none", "structure": {"cell_A": [[2.553, 3.611, 0.0], [-5.106, 3.611, 0.0], [0.0, 0.0, 50.4]], "symbols": "B N B N B N B N B N B N B N B N B N B N B N B N B N B N B N B N B N B N B N B N B N B N B N B N B N B N B N B N B N B N B N B N B N Zn Te Cd Te Zn Te Cd Te Zn Te Cd Te Zn Te Cd Te Zn Te Cd Te", "substrate_atoms": 66, "positions_from_the_learned_potential_A": [[-2.55, 7.03, 7.42], [-3.83, 2.76, 7.2], [-1.28, 5.41, 8.42], [-2.55, 4.53, 8.44], [-2.55, 3.61, 9.76], [-1.28, 6.32, 9.74], [-1.28, 5.42, 11.01], [-2.55, 4.51, 11.01], [-2.55, 7.22, 12.29], [-1.28, 6.32, 12.29], [-1.28, 5.42, 13.57], [-2.55, 4.51, 13.57], [-2.55, 3.61, 14.84], [-3.83, 2.71, 14.84], [-1.28, 5.42, 16.12], [-2.55, 4.51, 16.12], [-2.55, 3.61, 17.37], [-1.28, 6.32, 17.39], [-1.28, 5.41, 18.7], [-2.55, 4.54, 18.69], [-2.55, 3.43, 19.71], [-3.83, 2.78, 19.94], [-0.0, 3.42, 7.42], [1.28, 2.76, 7.2], [-3.83, 5.41, 8.42], [-0.0, 0.92, 8.44], [-2.55, 7.22, 9.76], [1.28, 2.71, 9.74], [-3.83, 5.42, 11.01], [0.0, 0.9, 11.01], [0.0, 3.61, 12.29], [1.28, 2.71, 12.29], [-3.83, 5.42, 13.57], [0.0, 0.9, 13.57], [-5.11, 3.61, 14.84], [1.28, 2.71, 14.84], [-3.83, 5.42, 16.12], [0.0, 0.9, 16.12], [-2.55, 7.22, 17.37], [1.28, 2.71, 17.39], [-3.83, 5.41, 18.7], [-0.0, 0.92, 18.7], [-2.55, 7.03, 19.71], [1.28, 2.76, 19.94], [-2.55, 3.42, 7.42], [-1.28, 2.76, 7.2], [-1.28, 1.8, 8.42], [-0.0, 4.53, 8.44], [0.0, 3.61, 9.76], [-1.28, 2.71, 9.74], [-1.28, 1.81, 11.01], [0.0, 4.51, 11.01], [-2.55, 3.61, 12.29], [-1.28, 2.71, 12.29], [-1.28, 1.81, 13.57], [0.0, 4.51, 13.57], [0.0, 3.61, 14.84], [-1.28, 2.71, 14.84], [-1.28, 1.81, 16.12], [0.0, 4.51, 16.12], [-0.0, 3.61, 17.37], [-1.28, 2.71, 17.39], [-1.28, 1.81, 18.7], [0.0, 4.54, 18.7], [0.0, 3.44, 19.73], [-1.28, 2.77, 19.93], [-1.07, 5.5, 42.39], [-3.26, 4.34, 43.2], [0.63, 1.59, 40.82], [0.48, 4.4, 40.64], [-0.73, 5.26, 38.46], [-3.19, 4.29, 38.47], [0.54, 1.64, 36.22], [0.42, 4.44, 36.22], [-0.73, 5.26, 33.98], [-3.19, 4.29, 33.98], [0.54, 1.64, 31.74], [0.42, 4.44, 31.74], [-0.73, 5.26, 29.49], [-3.19, 4.29, 29.49], [0.54, 1.65, 27.25], [0.41, 4.45, 27.26], [-0.72, 5.24, 24.98], [-3.19, 4.28, 25.03], [0.23, 1.89, 23.21], [0.27, 4.56, 22.69]], "relaxed_positions_A": [[-2.55, 7.03, 7.42], [-3.83, 2.76, 7.2], [-1.28, 5.41, 8.42], [-2.55, 4.53, 8.44], [-2.55, 3.61, 9.76], [-1.28, 6.32, 9.74], [-1.28, 5.42, 11.01], [-2.55, 4.51, 11.01], [-2.55, 7.22, 12.29], [-1.28, 6.32, 12.29], [-1.28, 5.42, 13.57], [-2.55, 4.51, 13.57], [-2.55, 3.61, 14.84], [-3.83, 2.71, 14.84], [-1.28, 5.42, 16.12], [-2.55, 4.51, 16.12], [-2.55, 3.6, 17.38], [-1.28, 6.31, 17.39], [-1.28, 5.4, 18.72], [-2.55, 4.53, 18.7], [-2.55, 3.43, 19.73], [-3.83, 2.77, 19.94], [-0.0, 3.42, 7.42], [1.28, 2.76, 7.2], [-3.83, 5.41, 8.42], [-0.0, 0.92, 8.44], [-2.55, 7.22, 9.76], [1.28, 2.71, 9.74], [-3.83, 5.42, 11.01], [0.0, 0.9, 11.01], [0.0, 3.61, 12.29], [1.28, 2.71, 12.29], [-3.83, 5.42, 13.57], [0.0, 0.9, 13.57], [-5.11, 3.61, 14.84], [1.28, 2.71, 14.84], [-3.83, 5.42, 16.12], [0.0, 0.9, 16.12], [-2.55, 7.21, 17.38], [1.27, 2.7, 17.39], [-3.83, 5.4, 18.72], [-0.0, 0.92, 18.7], [-2.56, 7.03, 19.73], [1.28, 2.75, 19.94], [-2.55, 3.42, 7.42], [-1.28, 2.76, 7.2], [-1.28, 1.8, 8.42], [-0.0, 4.53, 8.44], [0.0, 3.61, 9.76], [-1.28, 2.71, 9.74], [-1.28, 1.81, 11.01], [0.0, 4.51, 11.01], [-2.55, 3.61, 12.29], [-1.28, 2.71, 12.29], [-1.28, 1.81, 13.57], [0.0, 4.51, 13.57], [0.0, 3.61, 14.84], [-1.28, 2.71, 14.84], [-1.28, 1.81, 16.12], [0.0, 4.51, 16.12], [-0.0, 3.6, 17.38], [-1.28, 2.7, 17.39], [-1.28, 1.8, 18.72], [0.0, 4.53, 18.7], [-0.0, 3.44, 19.76], [-1.28, 2.76, 19.93], [-1.07, 5.49, 42.44], [-3.26, 4.33, 43.25], [0.63, 1.58, 40.87], [0.48, 4.39, 40.68], [-0.74, 5.25, 38.51], [-3.19, 4.28, 38.51], [0.54, 1.63, 36.27], [0.42, 4.43, 36.27], [-0.74, 5.25, 34.03], [-3.19, 4.28, 34.03], [0.54, 1.63, 31.78], [0.42, 4.43, 31.78], [-0.74, 5.25, 29.54], [-3.19, 4.28, 29.54], [0.55, 1.64, 27.3], [0.42, 4.43, 27.3], [-0.71, 5.22, 25.03], [-3.18, 4.26, 25.06], [0.25, 1.87, 23.26], [0.29, 4.54, 22.72]], "largest_force_eV_per_A": 0.043}, "run_times": ["structure search with the learned potential PET-MAD and D3 (86 atoms): 209 s on 16 vCPUs (Intel Xeon).", "r²SCAN+rVV10 potentials and edges of a bulk crystal in our DFT code, 2 runs (2 to 4 atoms): 5 s each on 16 vCPUs (AMD EPYC).", "HSE06 band edges of a bulk crystal in our DFT code, 2 runs (2 to 4 atoms): 6 to 8 s each on 16 vCPUs (AMD EPYC).", "r²SCAN+rVV10 relaxation of a slab in our DFT code, 5 runs (20 to 86 atoms): 31 to 423 s each on 16 vCPUs (Intel Xeon).", "r²SCAN+rVV10 single point of a slab in our DFT code, 5 runs (20 to 86 atoms): 29 to 133 s each on 16 vCPUs (Intel Xeon)."]}